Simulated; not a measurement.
{"formula": "LaCrSi2", "space_group": "Cmcm", "property": "orbital make-up of the electronic states", "method": {"name": "r²SCAN, with Löwdin's projections of the states", "program": "our DFT code", "known_error": "In our tests on 61 crystals, our DFT code and VASP agreed within 0.05 eV on a centre and 1 point on a share nine times in ten, but another choice of orbitals often changes a share by 10 to 60% of itself, and typically moves a centre by 0.1 eV, or by 0.3 for an early metal's d and 0.7 for a metal's p."}, "notes": ["Our DFT code projects the states on free atoms' orbitals, made orthogonal by Löwdin's method, and our own script averages over energy, so counts and shares are approximate.", "A shell's centre is the mean energy of the middle 80% of its filled states, over all its element's atoms, and its marks are the means around their 10% and 90% points. Its count includes its share of the bonds, so a formally empty shell has one too.", "Energies are from the Fermi level, and states are counted down to −12 eV, or −17 for La 5d, Cr 3d and Si 3p. A shell may have gaps between its marks, so its centre is a mean and needn't be a level. Weight in a distant band can pull a mark far out, and the centre too.", "Densities of states are of both spins, and are converged to about 5%, except beside narrow peaks and in dips. Those at the Fermi level are averaged over about 0.1 eV, so beside a steep edge they take in its tail.", "The rest of the states lies in shells that aren't named, such as most elements' outer s, or in no orbital, as between the atoms. Most metals' empty p shells aren't projected on, so their neighbours' counts and shares take in part of that weight.", "The d shell of La is wide enough to take in part of the neighbours' states, so its weight in the filled states and at the Fermi level can be too high.", "The f shell of La is empty in the free atom, so its count is mixed in from other states, and its weight in the filled states and at the Fermi level depends much on the projection.", "The remaining notes are on the crystal's structure and ground state.", "r²SCAN can give a metal moments that are too large, or that the real one lacks, and can choose the wrong order."], "structure": {"cell": {"a": 4.288, "b": 17.66, "c": 4.175}, "sites": [["La", "4c", 0, 0.1001, 0.25], ["Cr", "4c", 0, 0.7506, 0.25], ["Si", "4c", 0, 0.3294, 0.25], ["Si", "4c", 0, 0.4664, 0.25]], "relaxed_in": "r²SCAN", "starting_structure": "a guess, made by putting other elements into another crystal's structure, and relaxing or resizing it with learned potentials"}, "values": {"filled_shells": {"La 5d": {"electrons_per_atom": 2.3, "centre_eV": -2.61, "lower_mark_eV": -8.0, "upper_mark_eV": -0.6}, "La 4f": {"electrons_per_atom": 0.2, "centre_eV": -1.79, "lower_mark_eV": -5.6, "upper_mark_eV": -0.2}, "Cr 3d": {"electrons_per_atom": 5.0, "centre_eV": -2.08, "lower_mark_eV": -3.8, "upper_mark_eV": -0.8}, "Si 3p": {"electrons_per_atom": 2.9, "centre_eV": -3.31, "lower_mark_eV": -7.1, "upper_mark_eV": -1.2}}, "states_at_the_fermi_level_per_eV_per_atom": 0.37, "mean_states_per_eV_per_atom_in_ranges_from_the_fermi_level": {"−1.5 to 0 eV": 0.55, "−0.3 to 0 eV": 0.29, "0 to 0.3 eV": 0.45, "0 to 1.5 eV": 0.55}, "shares_at_the_fermi_level_percent": {"Cr 3d": 33, "Si 3p": 28, "La 5d": 19, "La 4f": 8, "the rest": 13}, "states_at_the_fermi_level_per_eV_per_atom_of_its_element": {"La 5d": 0.28, "La 4f": 0.11, "Cr 3d": 0.49, "Si 3p": 0.2}}, "ground_state": {"method": "r²SCAN", "program": "our DFT code", "energy_above_hull_meV_per_atom": 0, "magnetic_order": "antiferromagnetic"}, "notes_on_the_results": {"notes": ["Within 1.5 eV of the Fermi level the density of states, per eV and atom and averaged over about 0.1 eV, is highest (1.12) at the lower end of that range. Within 1.5 eV of the Fermi level it is lowest (0.27) at −0.20 eV."]}, "run_times": {"this_property": ["Our DFT code, r²SCAN single point with density of states (16 atoms, 216 k-points, 960-point k-mesh for the density of states, spin-polarised): 90 s on 16 vCPUs (AMD EPYC)."]}}